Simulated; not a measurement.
{"film": "amorphous Ga–Zn oxide (Ga:Zn = 1:1)", "defect": "an oxygen vacancy", "series": "Oxygen vacancies in amorphous Ga–Zn oxide (Ga:Zn = 1:1), from site to site", "method": "Plane-wave PAW DFT in our DFT code, at the one k-point (¼, ¼, ¼) and at the film's own fixed lattice. r²SCAN found the structures, with the middle of a smooth cutoff at 330 eV in the searches and then at 540 eV. HSE06, DD-PBE0 and HISS are single points at those structures, at 510 eV. DD-PBE0 has 1/ε∞ = 0.306 of exact exchange, by the film's calculated ε∞, and HISS is a double range-separated hybrid. An even number of electrons was relaxed without spin, and then tested for a lower magnetic state in r²SCAN, but in the hybrids only at saddles with a narrow gap. \"HSE06, relaxed\" is no single point, but has each structure converged again in HSE06. At each charge DFT relaxed starting structures about the site, and for a full shell that stayed there a learned potential proposed more. The lowest form at the site was taken, which needn't be the lowest in the cell. Where hops were searched, it then settled, step by step, into any lower minimum that it reaches with its electrons kept, either over less than 0.2 eV or, if that minimum is no hop away, by a way no higher than its lowest hop. Values are for the settled form unless they say otherwise. A vacancy lies at that O site of the perfect film which is left over when all O are matched to those by the least movement, so it can move while trapped electrons stay on some of the same metals. An ionised one often settles at another site, and its main level then includes that move. Annealing, which wasn't done, would let an ionised one find lower sites and the glass close up further about it, and so raise its levels. A hop moves an O or H by over 1.5 Å to another site, or changes what an H is bonded to. It keeps any trapped electrons at every minimum and saddle on its way, and in r²SCAN has a barrier back of at least 0.15 eV. Its barrier is r²SCAN's highest saddle over the start, with no zero-point energy or correction for images. Where it has several, those within 0.1 eV of that one were tested too, and some lower ones, as where its prefactor is large. Its rate adds the waiting time over any of them that lengthens the wait by a quarter or more in some method. An untested one may still be the slowest. A rate is along that one way, and counts no time in any minimum but the start. A hop's end may fall further. A single hop may be undone, so these aren't the activation energies of diffusion. Climbing-image nudged elastic bands (NEBs) ran towards the likeliest neighbouring minima. A saddle was sought at each hump, and any that converged was relaxed down both sides, until saddles, or NEBs with no hump, joined the two ends, or a few rounds had run. The lowest hops found are given, with each sort of end in turn. Rates are from harmonic transition-state theory with quantum modes and no thermal expansion, times Skodje and Truhlar's tunnelling factor for a parabolic barrier. A prefactor is one saddle's rate divided by exp(−barrier/kT), so it includes the zero-point energy, which the barrier leaves out. Every method's rate has r²SCAN's prefactor, in which any other mode within 15 cm⁻¹ of zero counts as 15. The modes are the whole cell's, at the lower cutoff. Structures and charges are r²SCAN's. In, Ga and Zn count as bonded to O within 2.65, 2.35 and 2.5 Å, and to H within 2.45, 2.2 and 2.25. A bond to O is broken or made if it passes that by 0.15 Å on both sides. Coordinates are in Å from the O, the vacant site, the H or the middle of two H.", "film's_making": "The film is modelled by 8 cubic, periodic and stoichiometric cells of 162 atoms, with no surface and no hydrogen of their own. A learned potential cooled each from a melt, at 10 K/ps from 1,900 to 700 K, at no pressure. r²SCAN relaxed the cells to zero pressure, though a cube keeps a shear stress of about 1 GPa, and aged them: it put a vacancy (neutral, and +2) or a proton at each O, or a hydride beside each metal atom, relaxed, undid that and relaxed again, and kept any form that was over 0.04 eV lower with no O–O or metal–metal bond. A wider search can still find lower ones. A sputtered or ALD film isn't made so, and its structure may differ.", "known_errors": "At 34 sites r²SCAN's search was repeated with twice the effort and another seed. Of their 50 lowest barriers, 37 stayed within 0.05 eV. The rest moved by a median of 24%, and three several-fold, mostly as the defect began in another form. At the full cutoff and with opposite finite differences, 12 hops' r²SCAN prefactors moved by 0.08 of a decade (root mean square; 20%), but the harmonic approximation itself wasn't tested. Converged again in cells eight times as large, in r²SCAN at the lower cutoff, 61 barriers moved by 0.10 eV (root mean square; 12% of their mean), and most where the defect rearranges the film widely. Nine more had saddles whose filled level lay over r²SCAN's conduction edge or within 0.3 eV of it, and at least four of those ionised. Even with their electrons kept at the defect, the nine fell by 25% on average (17% in HSE06 at those structures), and two by over 75%. At the same structures, 31 r²SCAN barriers differed in VASP by 0.05 eV (root mean square; 6%). Against the RPA at the same structures, 36 barriers of defects with H were on average 12% lower in r²SCAN, and 7 to 8% in HSE06 and DD-PBE0, while HISS's scattered by 12%. For 24 of bare vacancies, the root mean square difference was 5% in HSE06 and DD-PBE0, 10% in r²SCAN and 14% in HISS. ", "lab_check": "We found no measured barrier or rate that is known to be this defect's, so these values are unchecked. Models of films' anneals and transistors' drift that were built on like calculations have missed their tests against measurements.", "cell": {"atoms": "Ga36 Zn36 O90", "side_Å": 12.71, "film's_density_g/cm³": 5.17}, "site": "cell 3, site 128 (GaZn3), an O that was chosen at random, apart from its cell's others", "charges": [{"charge": "+2", "start": {"vacant_O_site_in_the_perfect_film,_which_isn't_the_chosen_one": {"its_metals_(and_how_many_O_each_has)": "Ga at 1.84 Å (5 O), Ga at 1.88 Å (4 O), Zn at 1.96 Å (4 O)", "Bader_charge_e": -1.33, "electron's_potential_energy_over_the_mean_at_O_eV": 0.74}}, "search": "25 relaxations at neighbouring places, 75 NEBs and 72 saddles", "hops": [{"hop": "the vacancy moves", "saddles_on_the_way": 4, "at_the_highest": "a rearrangement on the way", "film's_change": {"furthest_move": "O by 2.14 Å", "move_over_0.5_Å": "2 O, 1 Zn and 2 Ga", "bonds_broken": "3 Ga–O and 4 Zn–O", "bonds_made": "2 Ga–O and 3 Zn–O"}, "saddle": {"its_unstable_mode_moves_most": "O", "moving_O's_metals": "Ga at 1.79 Å (5 O), Ga at 1.82 Å (4 O)", "atoms_within_3.5_Å_of_the_moving_O_xyz": "O 0.00 0.00 0.00; Ga -0.32 0.82 1.56; Ga -0.86 -0.82 -1.38; O 1.19 -0.12 2.33; Ga 2.19 -1.22 1.26; O -2.60 -0.29 -1.05; O 2.69 -0.77 -0.45; O -0.44 -2.61 -1.06; Zn -0.56 -2.73 0.86; O -0.15 -0.10 -2.98; O -1.86 1.99 1.25; Zn -2.89 1.36 -0.23; Zn 3.02 1.06 -0.69; O 0.60 2.52 2.01; Ga 0.29 1.68 -2.86; O -1.26 2.32 -2.08; O 1.42 -2.96 0.96", "imaginary_wavenumber_cm⁻¹": 103}, "end": {"metals_about_the_emptied_site": "Ga3Zn"}, "end_over_the_start_eV": {"r²SCAN": 0.89, "HSE06": 0.86, "DD-PBE0": 0.86, "HISS": 0.87, "HSE06, relaxed": 0.85}, "barrier_eV": {"r²SCAN": 1.13, "HSE06": 1.1, "DD-PBE0": 1.11, "HISS": 1.1, "HSE06, relaxed": 1.1}, "barrier's_range_across_methods": {"eV": 0.03, "percent_of_their_mean": 3}, "zero-point_change_eV": 0.0, "rates": {"100 °C": {"prefactor_THz": 110.0, "log10_of_the_rate_per_second": {"r²SCAN": -1.2, "HSE06": -0.8, "DD-PBE0": -1.0, "HISS": -0.9, "HSE06, relaxed": -0.8}, "range_in_decades": 0.4}, "250 °C": {"prefactor_THz": 120.0, "log10_of_the_rate_per_second": {"r²SCAN": 3.2, "HSE06": 3.5, "DD-PBE0": 3.4, "HISS": 3.5, "HSE06, relaxed": 3.5}, "range_in_decades": 0.3}, "400 °C": {"prefactor_THz": 130.0, "log10_of_the_rate_per_second": {"r²SCAN": 5.7, "HSE06": 5.9, "DD-PBE0": 5.8, "HISS": 5.9, "HSE06, relaxed": 5.9}, "range_in_decades": 0.2}}}, {"hop": "the vacancy moves", "saddles_on_the_way": 2, "film's_change": {"furthest_move": "O by 2.02 Å", "move_over_0.5_Å": "3 O, 3 Zn and 1 Ga", "bonds_broken": "1 Ga–O and 5 Zn–O", "bonds_made": "1 Ga–O and 3 Zn–O"}, "saddle": {"its_unstable_mode_moves_most": "O", "moving_O's_metals": "Ga at 1.79 Å (4 O), Zn at 1.84 Å (3 O)", "atoms_within_3.5_Å_of_the_moving_O_xyz": "O 0.00 0.00 0.00; Ga -1.11 0.35 -1.36; Zn -0.15 -1.25 1.34; O 1.91 -1.64 1.22; O 0.06 1.28 -2.52; Ga 0.25 2.42 1.64; O -2.54 1.35 -0.78; Ga 1.77 -2.41 -0.60; Ga 2.66 0.14 1.55; O 1.49 1.26 2.41; O 1.13 2.94 0.09; O -1.73 -1.55 2.21; O 2.23 -1.32 -1.97; O -2.02 -1.01 -2.37; O 3.21 0.73 -0.10; Ga 0.70 2.78 -1.70", "imaginary_wavenumber_cm⁻¹": 109}, "end": {"metals_about_the_emptied_site": "Ga2Zn"}, "end_over_the_start_eV": {"r²SCAN": 0.96, "HSE06": 0.96, "DD-PBE0": 0.99, "HISS": 0.99, "HSE06, relaxed": 0.95}, "barrier_eV": {"r²SCAN": 1.3, "HSE06": 1.3, "DD-PBE0": 1.32, "HISS": 1.29, "HSE06, relaxed": 1.3}, "barrier's_range_across_methods": {"eV": 0.03, "percent_of_their_mean": 2}, "zero-point_change_eV": 0.0, "rates": {"100 °C": {"prefactor_THz": 200.0, "log10_of_the_rate_per_second": {"r²SCAN": -3.2, "HSE06": -3.2, "DD-PBE0": -3.6, "HISS": -3.2, "HSE06, relaxed": -3.2}, "range_in_decades": 0.4}, "250 °C": {"prefactor_THz": 250.0, "log10_of_the_rate_per_second": {"r²SCAN": 1.9, "HSE06": 1.9, "DD-PBE0": 1.6, "HISS": 1.9, "HSE06, relaxed": 1.9}, "range_in_decades": 0.3}, "400 °C": {"prefactor_THz": 280.0, "log10_of_the_rate_per_second": {"r²SCAN": 4.7, "HSE06": 4.7, "DD-PBE0": 4.5, "HISS": 4.8, "HSE06, relaxed": 4.7}, "range_in_decades": 0.2}}}, {"hop": "the vacancy moves", "saddles_on_the_way": 6, "at_the_highest": "a rearrangement on the way", "film's_change": {"furthest_move": "O by 1.70 Å", "move_over_0.5_Å": "4 O, 2 Zn and 1 Ga", "bonds_broken": "1 Ga–O and 7 Zn–O", "bonds_made": "6 Zn–O"}, "saddle": {"its_unstable_mode_moves_most": "O", "moving_O's_metals": "Ga at 1.86 Å (4 O), Ga at 1.91 Å (5 O), Zn at 2.06 Å (4 O)", "atoms_within_3.5_Å_of_the_moving_O_xyz": "O 0.00 0.00 0.00; Ga 0.37 -1.70 -0.63; Ga 0.23 0.57 1.80; Zn -1.40 1.47 -0.39; Zn -1.96 -1.20 0.98; O 1.21 -1.07 -2.16; O -0.67 2.34 1.15; O -1.35 -2.17 -0.95; Ga 1.92 0.72 -1.84; O 1.77 1.50 1.61; O -1.42 0.05 2.45; O 1.18 -1.03 2.67; Zn 1.04 3.00 0.52; O 1.62 -2.80 0.14; O -1.44 2.06 -2.24; O 2.08 2.43 -1.10; O -1.15 -2.79 1.68", "imaginary_wavenumber_cm⁻¹": 94}, "end": {"metals_about_the_emptied_site": "GaZn3"}, "end_over_the_start_eV": {"r²SCAN": 1.14, "HSE06": 1.14, "DD-PBE0": 1.13, "HISS": 1.07}, "barrier_eV": {"r²SCAN": 1.3, "HSE06": 1.33, "DD-PBE0": 1.33, "HISS": 1.3, "HSE06, relaxed": 1.33}, "barrier's_range_across_methods": {"eV": 0.03, "percent_of_their_mean": 2}, "zero-point_change_eV": 0.0, "rates": {"100 °C": {"prefactor_THz": 90.0, "log10_of_the_rate_per_second": {"r²SCAN": -3.6, "HSE06": -4.0, "DD-PBE0": -4.0, "HISS": -3.6, "HSE06, relaxed": -4.0}, "range_in_decades": 0.4}, "250 °C": {"prefactor_THz": 110.0, "log10_of_the_rate_per_second": {"r²SCAN": 1.5, "HSE06": 1.2, "DD-PBE0": 1.2, "HISS": 1.5, "HSE06, relaxed": 1.2}, "range_in_decades": 0.3}, "400 °C": {"prefactor_THz": 120.0, "log10_of_the_rate_per_second": {"r²SCAN": 4.3, "HSE06": 4.1, "DD-PBE0": 4.1, "HISS": 4.3, "HSE06, relaxed": 4.1}, "range_in_decades": 0.2}}, "notes": ["At the end, relaxing in HSE06 led to another structure, with a move of 1.2 Å, so that has no value."]}]}, {"charge": "0", "start": {"vacant_O_site_in_the_perfect_film": {"its_metals_(and_how_many_O_each_has)": "Zn at 1.90 Å (3 O), Ga at 1.97 Å (5 O), Zn at 2.01 Å (4 O), Zn at 2.03 Å (4 O)", "Bader_charge_e": -1.29, "electron's_potential_energy_over_the_mean_at_O_eV": -0.25}, "trapped_electrons": {"of_the_highest_filled_level": "Zn with 2 O has 17% (and gains 0.52 e), Zn with 3 O has 13% (and gains 0.37 e), Zn with 3 O has 12% (and gains 0.29 e)", "closest_of_those_metals": "Zn–Zn at 2.55 Å, against 2.87 in the perfect film"}}, "search": "14 relaxations at neighbouring places, 21 NEBs and 21 saddles", "ionising": "It can give electrons to the conduction band. In r²SCAN the lowest such way found has its top 0.57 eV over the start. That is only an upper bound, and has no rate, since the band lies well over its true edge at this k-point. That way is lower than any hop that was found at this charge, so in r²SCAN it would probably ionise first.", "hops": [{"hop": "the vacancy moves", "saddles_on_the_way": 1, "film's_change": {"furthest_move": "O by 2.63 Å", "move_over_0.5_Å": "5 O and 3 Zn", "bonds_broken": "1 Ga–O and 2 Zn–O", "bonds_made": "2 Ga–O and 2 Zn–O"}, "saddle": {"its_unstable_mode_moves_most": "O", "moving_O's_metals": "Ga at 1.82 Å (5 O), Zn at 1.90 Å (3 O), Zn at 1.96 Å (4 O)", "atoms_within_3.5_Å_of_the_moving_O_xyz": "O 0.00 0.00 0.00; Ga 1.17 -0.11 1.39; Zn -1.19 0.27 -1.45; Zn -1.34 -1.07 0.94; O 2.34 -0.85 -0.07; O -0.57 -0.01 2.51; Ga 1.32 -2.40 -0.87; O -2.67 1.07 -0.31; O 2.03 1.46 1.72; Zn 1.80 2.59 0.20; O -0.39 -2.90 1.23; O -0.66 1.76 -2.57; Ga 2.65 0.10 -1.78; Zn -1.69 -1.81 -2.34; O 1.86 -1.55 -2.43; O 1.94 -1.50 2.49", "imaginary_wavenumber_cm⁻¹": 138}, "end": {"trapped_electrons": {"of_the_highest_filled_level": "Zn with 2 O has 25% (and gains 0.65 e), Zn with 3 O has 20% (and gains 0.45 e)", "closest_of_those_metals": "Zn–Zn at 2.31 Å, against 3.19 in the perfect film"}, "metals_about_the_emptied_site": "GaZn3"}, "end_over_the_start_eV": {"r²SCAN": 1.0, "HSE06": 1.1, "DD-PBE0": 1.12, "HISS": 1.21, "HSE06, relaxed": 1.11}, "barrier_eV": {"r²SCAN": 1.88, "HSE06": 1.98, "DD-PBE0": 1.99, "HISS": 2.06, "HSE06, relaxed": 1.98}, "barrier's_range_across_methods": {"eV": 0.18, "percent_of_their_mean": 9}, "zero-point_change_eV": 0.01, "rates": {"100 °C": {"prefactor_THz": 2.6, "log10_of_the_rate_per_second": {"r²SCAN": -13.0, "HSE06": -14.3, "DD-PBE0": -14.4, "HISS": -15.5, "HSE06, relaxed": -14.3}, "range_in_decades": 2.5}, "250 °C": {"prefactor_THz": 2.8, "log10_of_the_rate_per_second": {"r²SCAN": -5.7, "HSE06": -6.6, "DD-PBE0": -6.7, "HISS": -7.5, "HSE06, relaxed": -6.6}, "range_in_decades": 1.8}, "400 °C": {"prefactor_THz": 2.8, "log10_of_the_rate_per_second": {"r²SCAN": -1.6, "HSE06": -2.4, "DD-PBE0": -2.4, "HISS": -3.0, "HSE06, relaxed": -2.4}, "range_in_decades": 1.4}}}]}], "note_on_the_runs": "A run of rough relaxations has up to four, with the time of all and the steps of the longest.", "run_times": ["rough r²SCAN relaxations of a search, in our DFT code, 15 runs (161 atoms): 124 to 1,877 s each on 4 vCPUs (AMD EPYC, Intel Xeon).", "rough r²SCAN bands, with their saddles and descents, in our DFT code, 54 runs (161 atoms): 125 to 4,562 s each on 4 vCPUs (AMD EPYC, Intel Xeon).", "rough r²SCAN bands, with their saddles and descents, in our DFT code, 22 runs (161 atoms): 109 to 2,568 s each on 8 vCPUs (AMD EPYC, Intel Xeon).", "rough r²SCAN bands, with their saddles and descents, in our DFT code, 20 runs (161 atoms): 10 to 49 s each on one H100.", "r²SCAN saddle search and single point, in our DFT code (161 atoms): 209 s on 8 vCPUs (AMD EPYC).", "single points in HSE06, DD-PBE0, HISS, with the search for lower states, in our DFT code, 8 runs (161 atoms): 35 to 43 s each on one H100.", "HSE06 saddle search and single point, in our DFT code, 4 runs (161 atoms): 25 to 31 s each on one H100.", "r²SCAN relaxation and single point, in our DFT code (161 atoms): 150 s on 8 vCPUs (AMD EPYC).", "HSE06 relaxation and single point, in our DFT code, 4 runs (161 atoms): 20 to 28 s each on one H100.", "the whole cell's rough r²SCAN force constants, by finite differences, in our DFT code, 7 runs (161 atoms): 144 to 221 s each on one H100.", "r²SCAN saddle search and single point, in our DFT code, 4 runs (161 atoms): 13 to 18 s each on one H100.", "r²SCAN relaxation and single point, in our DFT code, 3 runs (161 atoms): 12 to 15 s each on one H100.", "single points in r²SCAN, HSE06, DD-PBE0, HISS, with the search for lower states, in our DFT code, 2 runs (161 atoms): 41 to 43 s each on one H100."]}